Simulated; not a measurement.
{"formula": "SrMgAu2", "space_group": "Pnma", "property": "plasma frequency and Fermi velocity", "method": {"name": "r²SCAN", "program": "The DFT code and BoltzTraP2 26.3.1", "known_error": "In our tests on 28 metals, its plasma frequencies missed the measured ones by 13% in the median and were mostly too high, most of all in the magnets Fe and FeSn, at 1.7 and 2.6 times the measured."}, "notes": ["BoltzTraP2 interpolated the bands from 1665 irreducible k-points. The sums over the Fermi surface are at 300 K, without spin–orbit coupling. The plasma frequency is Drude's, unscreened. All electrons are taken to have one mean free path λ, which isn't calculated. Correlations that make electrons heavier are left out."], "caution": "The crystal's structure or ground state is in some doubt; see the notes after the results.", "structure": {"cell": {"a": 7.96, "b": 4.519, "c": 10.93}, "sites": [["Sr", "4c", 0.1492, 0.25, 0.1391], ["Mg", "4c", 0.4738, 0.25, 0.8974], ["Au", "4c", 0.1414, 0.25, 0.8161], ["Au", "4c", 0.2238, 0.25, 0.4365]], "relaxed_in": "r²SCAN", "starting_structure": "a guess, made by putting other elements into another crystal's structure, and relaxing or resizing it with learned potentials"}, "values": {"plasma_frequency_eV": 3.65, "rms_fermi_velocity_1e5_m_per_s": 5.36, "resistivity_times_mean_free_path_1e-16_ohm_m2": 21.4, "lowest_plasma_frequency_eV": 3.13, "highest_plasma_frequency_eV": 4.22, "resistivity_times_mean_free_path_along_best_axis_1e-16_ohm_m2": 16.3, "resistivity_times_mean_free_path_along_worst_axis_1e-16_ohm_m2": 28.1}, "ground_state": {"method": "r²SCAN", "program": "dft", "energy_above_hull_meV_per_atom": 0, "magnetic_order": "none"}, "notes_on_the_results": {"notes": ["The plasma frequency is 4.22 eV along b, 3.52 along c and 3.13 along a, with a root mean square of 3.65. On their own k-mesh, these sums have 0.44 states per eV and atom at the Fermi level.", "The resistivity times λ is 16.3 × 10⁻¹⁶ Ω m² along b, 23.0 along c and 28.1 along a, with a harmonic mean of 21.4.", "The remaining notes are on the crystal's structure and ground state.", "Learned potentials relaxed some other structures of this formula and put them higher, and DFT didn't calculate them, so one may still be lower."]}, "run_times": {"this_property": ["r²SCAN single point with band energies, 11 runs (16 atoms, 120 k-points): from 26 s (bands at 45 k-points) to 61 s (bands at 555 k-points) on 16 vCPUs (Intel Xeon), summing to 8.7 min.", "BoltzTraP2, band interpolation and Boltzmann transport, 5 runs (16 atoms): from 3 s (7 bands, 45 irreducible k-points) to 16 s (10 bands, 1,665 irreducible k-points) on 4 vCPUs (AMD EPYC), summing to 33 s.", "Together these used 2.4 vCPU-hours."]}}